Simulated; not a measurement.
{"formula": "LiBa3PtO6", "space_group": "R-3c", "property": "orbital make-up of the electronic states", "method": {"name": "r²SCAN, with Löwdin's projections of the states", "program": "our DFT code", "known_error": "In our tests on 61 crystals, our DFT code and VASP agreed within 0.05 eV on a centre and 1 point on a share nine times in ten, but another choice of orbitals often changes a share by 10 to 60% of itself, and typically moves a centre by 0.1 eV, or by 0.3 for an early metal's d and 0.7 for a metal's p."}, "notes": ["Our DFT code projects the states on free atoms' orbitals, made orthogonal by Löwdin's method, and our own script averages over energy, so counts and shares are approximate.", "A shell's centre is the mean energy of the middle 80% of its filled states, over all its element's atoms, and its marks are the means around their 10% and 90% points. Its count includes its share of the bonds, so a formally empty shell has one too.", "What a shell has below the lowest energy that is counted, as in the 2s bands of N, O and F, is left out, so its count can be short.", "Energies are from the Fermi level, and states are counted down to −12 eV, or −17 for Ba 5p. A shell may have gaps between its marks, so its centre is a mean and needn't be a level. Weight in a distant band can pull a mark far out, and the centre too.", "Densities of states are of both spins, and are converged to about 5%, except beside narrow peaks and in dips. Those at the Fermi level are averaged over about 0.1 eV, so beside a steep edge they take in its tail.", "The rest of the states lies in shells that aren't named, such as most elements' outer s, or in no orbital, as between the atoms. Most metals' empty p shells aren't projected on, so their neighbours' counts and shares take in part of that weight.", "The empty d shell of Ba is projected on for the shares, and not for the counts.", "The d shell of Ba is wide enough to take in part of the neighbours' states, so its weight at the Fermi level can be too high.", "These states are calculated without spin–orbit coupling, which would split Ba 5p and Pt 5d.", "The remaining notes are on the crystal's structure and ground state.", "Without a U, r²SCAN can turn an insulating oxide or halide with moments into a metal.", "The magnetic orders were compared without spin–orbit coupling, which is strong on Pt, and can change which is lowest.", "r²SCAN can give a metal moments that are too large, or that the real one lacks, and can choose the wrong order."], "caution": "The crystal's structure or ground state is in some doubt; see the notes after the results.", "values": {"filled_shells": {"Ba 5p": {"electrons_per_atom": 5.8, "centre_eV": -11.22, "lower_mark_eV": -11.7, "upper_mark_eV": -9.9}, "Pt 5d": {"electrons_per_atom": 7.4, "centre_eV": -4.3, "lower_mark_eV": -5.6, "upper_mark_eV": -0.3}, "O 2p": {"electrons_per_atom": 5.2, "centre_eV": -2.29, "lower_mark_eV": -5.2, "upper_mark_eV": -0.7}}, "states_at_the_fermi_level_per_eV_per_atom": 0.59, "mean_states_per_eV_per_atom_in_ranges_from_the_fermi_level": {"−1.5 to 0 eV": 0.81, "−0.3 to 0 eV": 0.66, "0 to 0.3 eV": 0.31, "0 to 1.5 eV": 0.061}, "shares_at_the_fermi_level_percent": {"O 2p": 57, "Pt 5d": 35, "Ba 5d": 4, "the rest": 4}, "states_at_the_fermi_level_per_eV_per_atom_of_its_element": {"Ba 5d": 0.088, "Pt 5d": 2.28, "O 2p": 0.62}}, "structure": {"cell": {"a": 10.141, "c": 11.496}, "sites": [["Li", "6a", 0, 0, 0.25], ["Ba", "18e", 0.3576, 0, 0.25], ["Pt", "6b", 0, 0, 0], ["O", "36f", 0.0163, 0.1648, 0.3941]], "relaxed_in": "r²SCAN", "starting_structure": "a guess, made by putting other elements into another crystal's structure, and relaxing or resizing it with learned potentials"}, "ground_state": {"method": "r²SCAN", "program": "our DFT code", "energy_above_hull_meV_per_atom": 0, "magnetic_order": "ferromagnetic"}, "notes_on_the_results": {"notes": ["Within 1.5 eV of the Fermi level the density of states, per eV and atom and averaged over about 0.1 eV, is highest (1.40) at −1.25 eV. It stays above half of that from −2.23 to −0.98 eV, which reaches beyond those 1.5 eV. Within 1.5 eV of the Fermi level it is lowest (0.000) at the upper end of that range.", "The remaining notes are on the crystal's structure and ground state.", "The Pt ions lie on a symmetry axis and, by a rough count from the net moment, may have their d level partly filled. Uniform strains that split it led to no clearly lower state, but no run started from a Jahn–Teller distortion that alternates from ion to ion. So r²SCAN could have missed a gap that needs such a distortion, or an order of the orbitals or charges.", "The ground state's Fermi level lies about 0.3 eV below a gap of about 2.8 eV, with 2 holes between them for every 22 atoms.", "Spin–orbit coupling takes the ground state's largest spin moment from 0.32 to 0.18 μB."]}, "run_times": {"this_property": ["Our DFT code, r²SCAN single point with density of states, 2 runs (22 atoms, 5×5×5 k-mesh, 10×10×10 k-mesh for the density of states, spin-polarised): 46 s each on 16 vCPUs (AMD EPYC).", "Of these, the runs added for the analysis of the shells (methods run: r²SCAN) used 12 vCPU-minutes.", "Of these, the runs added for the analysis of the Fermi level (methods run: r²SCAN) used 12 vCPU-minutes.", "A calculation may also rest on runs that weren't added for it."]}}